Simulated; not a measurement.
{"formula": "Ba3La2Ge4", "space_group": "P2_1/c", "property": "Bader charges", "method": {"name": "r²SCAN, with Bader's analysis of the density", "program": "our DFT code", "known_error": "In our tests on over 100 crystals, our DFT code's and VASP's mean charges of an element differed by 0.01 e in the median, and by about 0.3 e at most, in perchlorates, where our DFT code's match a calculation with all the electrons."}, "notes": ["Sites are numbered by element in the order of the structure's list, and are given only where an element's atoms differ by 0.05 e or more.", "A Bader charge is not an oxidation state: in a salt it's usually smaller, and in an alloy it also counts how the atoms share the space.", "Our own script averages the atoms' charges, and gives any maximum of the density on a bond between two like atoms of a non-metal or metalloid to those atoms."], "caution": "The crystal's structure or ground state is in some doubt; see the notes after the results.", "values": {"mean_charges_e": {"Ba": 1.16, "La": 1.38, "Ge": -1.56}, "charges_of_unlike_sites_e": {"Ba1": 1.13, "Ba2": 1.18}, "mean_basin_volumes_Å3": {"Ba": 29.8, "La": 26.9, "Ge": 37.3}}, "structure": {"cell": {"a": 8.56, "b": 8.607, "c": 8.259, "beta": 106.06}, "sites": [["Ba", "2a", 0, 0, 0], ["Ba", "4e", 0.3049, 0.1812, 0.424], ["La", "4e", 0.2609, 0.6794, 0.2484], ["Ge", "4e", 0.0102, 0.606, 0.8938], ["Ge", "4e", 0.4286, 0.5385, 0.6177]], "relaxed_in": "r²SCAN", "starting_structure": "a guess, made by putting other elements into another crystal's structure, and relaxing or resizing it with learned potentials"}, "ground_state": {"method": "r²SCAN", "program": "our DFT code", "energy_above_hull_meV_per_atom": 0, "magnetic_order": "none"}, "notes_on_the_results": {"notes": ["The remaining notes are on the crystal's structure and ground state.", "In r²SCAN, a gap as narrow as this crystal's is often half the real one, or less."]}, "run_times": {"this_property": ["Our DFT code, r²SCAN single point with Bader charges (18 atoms, 72 k-points): 17 s on 16 vCPUs (AMD EPYC)."]}}